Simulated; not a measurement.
{"series": "The ideal strength of diamond-cubic crystals in compression along [1 1 0]", "what_changes": "the crystal", "about": "These values are gathered from the members' own records, and the series may have further members that aren't given here. A pair of members is compared in the methods that have both. The methods disagree on it if two put it in opposite orders, each by more than any stated margin, and it's otherwise too close to tell if one is within that margin. Signs are counted likewise. A percentage is null where the mean size is within the margin. Agreement between methods doesn't show that they're right.", "quantities": [{"quantity": "the peak stress, in GPa", "methods_and_checks": ["The ideal strength is the first peak of the true stress against the engineering strain, along a path that keeps the cell's periodicity and the symmetry that the load leaves. It is an upper bound for a crystal with no defects, and real ones usually fail far below it. Each functional followed its own path in VASP 6.6.1 (a patched build), but any value of HSE06's is an estimate from a single point. Values of this sort haven't been checked against measurements."], "members": [{"member": "diamond-cubic C", "r2SCAN": 489.6, "PBEsol": 438.8, "RPBE": 435.6, "HSE06": 537.3}, {"member": "diamond-cubic Si", "note": "HSE06's estimate is rough, since on its coarser k-mesh the same estimate of r²SCAN's own stress is 23% off.", "r2SCAN": 24.9, "PBEsol": 18.6, "RPBE": 21.5, "HSE06": 25.0}, {"member": "diamond-cubic Ge", "note": "HSE06's estimate is rough, since on its coarser k-mesh the same estimate of r²SCAN's own stress is 43% off.", "r2SCAN": 23.0, "PBEsol": 17.4, "RPBE": 16.7, "HSE06": 22.7}], "agreement": {"margin": 0.2, "all methods": {"on_each_member's_sign": {"agree": 3, "disagree": 0}, "on_each_pair's_order": {"agree": 3, "disagree": 0}}, "PBEsol against r2SCAN": {"on_each_member's_sign": {"agree": 3, "disagree": 0}, "on_each_pair's_order": {"agree": 3, "disagree": 0}, "mean_difference": -20.9, "mean_absolute_difference_as_percent_of_the_mean_size": 11.7, "mean_absolute_difference_in_changes_between_members_as_percent_of_their_mean_size": 9.7}, "RPBE against r2SCAN": {"on_each_member's_sign": {"agree": 3, "disagree": 0}, "on_each_pair's_order": {"agree": 3, "disagree": 0}, "mean_difference": -21.2, "mean_absolute_difference_as_percent_of_the_mean_size": 11.9, "mean_absolute_difference_in_changes_between_members_as_percent_of_their_mean_size": 10.8}, "HSE06 against r2SCAN": {"on_each_member's_sign": {"agree": 3, "disagree": 0}, "on_each_pair's_order": {"agree": 3, "disagree": 0}, "mean_difference": 15.8, "mean_absolute_difference_as_percent_of_the_mean_size": 8.9, "mean_absolute_difference_in_changes_between_members_as_percent_of_their_mean_size": 10.3}}}, {"quantity": "the strain at the peak, in per cent", "methods_and_checks": ["The ideal strength is the first peak of the true stress against the engineering strain, along a path that keeps the cell's periodicity and the symmetry that the load leaves. It is an upper bound for a crystal with no defects, and real ones usually fail far below it. Each functional followed its own path in VASP 6.6.1 (a patched build), but any value of HSE06's is an estimate from a single point. Values of this sort haven't been checked against measurements."], "members": [{"member": "diamond-cubic C", "r2SCAN": 22.8, "PBEsol": 22.0, "RPBE": 22.0}, {"member": "diamond-cubic Si", "note": "HSE06's estimate is rough, since on its coarser k-mesh the same estimate of r²SCAN's own stress is 23% off.", "r2SCAN": 14.0, "PBEsol": 13.0, "RPBE": 14.0}, {"member": "diamond-cubic Ge", "note": "HSE06's estimate is rough, since on its coarser k-mesh the same estimate of r²SCAN's own stress is 43% off.", "r2SCAN": 15.0, "PBEsol": 14.0, "RPBE": 14.0}], "agreement": {"margin": 2.0, "all methods": {"on_each_member's_sign": {"agree": 3, "disagree": 0}, "on_each_pair's_order": {"agree": 2, "disagree": 0, "too_close_to_tell": 1}}, "PBEsol against r2SCAN": {"on_each_member's_sign": {"agree": 3, "disagree": 0}, "on_each_pair's_order": {"agree": 2, "disagree": 0, "too_close_to_tell": 1}, "mean_difference": -0.933, "mean_absolute_difference_as_percent_of_the_mean_size": 5.4, "mean_absolute_difference_in_changes_between_members_as_percent_of_their_mean_size": 2.3}, "RPBE against r2SCAN": {"on_each_member's_sign": {"agree": 3, "disagree": 0}, "on_each_pair's_order": {"agree": 2, "disagree": 0, "too_close_to_tell": 1}, "mean_difference": -0.6, "mean_absolute_difference_as_percent_of_the_mean_size": 3.5, "mean_absolute_difference_in_changes_between_members_as_percent_of_their_mean_size": 11.4}}}]}